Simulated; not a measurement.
{"formula": "CsCuCm2S4", "space_group": "Cmcm", "property": "magnetic ordering temperature, exchange couplings and magnons", "method": {"name": "r²SCAN+rVV10 fit to collinear orders' energies, with a classical Monte Carlo", "program": "The DFT code and UppASD 6.0.2", "known_error": "Our tests had too few crystals with such spins to give its error."}, "notes": ["The couplings are from the energies of collinear orders, with the relaxed crystal held. 17 runs were made, in cells of up to 32 atoms. The k-meshes have 12 to 24 points.", "The Curie–Weiss temperature is much rougher than an ordering temperature, and can have the wrong sign where couplings compete.", "With the same couplings, quantum spins S would have mean-field and Curie–Weiss temperatures (S + 1)/S times as large as these classical ones.", "The remaining notes are on the crystal's structure and ground state.", "Nearly all the compounds of Cm from which the hull is built are copies of like elements' compounds, so a missing competing phase is likelier than usual.", "The gap in r²SCAN+rVV10 is typically 20 to 30% too narrow, by our tests.", "r²SCAN+rVV10 can choose the wrong magnetic order, or give one to a crystal that really has none."], "caution": "Some of these results are doubtful; see the notes after them.", "values": {"neel_temperature_K": null}, "structure": {"cell": {"a": 4.04, "b": 14.187, "c": 13.916}, "sites": [["Cs", "4c", 0, 0.1038, 0.25], ["Cu", "4c", 0, 0.831, 0.25], ["Cm", "8f", 0, 0.366, 0.0599], ["S", "4a", 0, 0, 0], ["S", "4c", 0, 0.4158, 0.25], ["S", "8f", 0, 0.2573, 0.6087]], "relaxed_in": "r²SCAN+rVV10", "starting_structure": "a guess, made by putting other elements into another crystal's structure, with its cell estimated from like compounds, by learned potentials and a fit to DFT's volumes"}, "ground_state": {"method": "r²SCAN+rVV10", "program": "dft", "energy_above_hull_meV_per_atom": 0, "magnetic_order": "antiferromagnetic"}, "notes_on_the_results": {"notes": ["Because of the f moments of Cm, none of the figures below is given as a value.", "They are fitted to E = −Σ J e·e over pairs of unit vectors, so a positive J favours parallel spins. There are 9 couplings, out to 8.0 Å, which take in those of longer bonds. The fit has no separate term for one bond within that reach, at 7.10 Å, so its coupling is either missing or taken in by others. The model lacks a coupling between spins two steps apart along a row of neighbours, at 8.1 Å, which no order in a merely doubled cell can show. The fit misses the energies by 0.03 meV per spin, where those energies span 17 meV per spin. The spins are Cm 7.0 μB, by the orders' net moments. Spin–orbit coupling is left out, and the functional describes the f moments of Cm badly, so what follows may be far from the truth.", "The chief couplings in meV, each with the first atom's number of such neighbours and how their spins lie: Cm–Cm −1.09 (2 at 4.04 Å, parallel), −1.28 (1 at 4.15 Å, opposed), −5.83 (2 at 4.21 Å, opposed), −1.90 (1 at 5.29 Å, opposed), −0.76 (2 at 5.79 Å, opposed), −0.15 (2 at 6.66 Å, opposed), −0.02 (4 at 7.38 Å, parallel), −0.02 (2 at 7.93 Å, parallel), −0.14 (4 at 7.96 Å, parallel).", "All of one atom's couplings add up to: Cm +13.8 meV. In such a sum each counts as positive where it favours this order. In the model, parallel spins lie 17 meV per spin above this order, with the structure held.", "In the model this order is stable against every small turn, so no spiral, canting or other order lies lower. But the coupling that the model lacks, two steps along a row, can turn such an order into a spiral, and usually lowers the ordering temperature. So a spiral isn't ruled out for the crystal.", "In a classical Monte Carlo (UppASD) it orders at 29 K, against 53 K in mean field. The Curie–Weiss temperature is −76 K for these classical spins.", "Magnons, by UppASD's linear spin-wave theory without anisotropy: their band is 3.9 meV wide, and long waves travel at 1.8 km/s in the fastest direction and 1.1 in the slowest."]}, "run_times": {"this_property": ["r²SCAN+rVV10 single point, 4 runs (16 atoms, 24 k-points, spin-polarised): 2.9 to 5.8 min each on 4 vCPUs (Intel Xeon), summing to 15 min.", "r²SCAN+rVV10 single point, 13 runs (32 atoms, spin-polarised): from 65 s (12 k-points) to 2.2 min (24 k-points) on 16 vCPUs (Intel Xeon), summing to 20 min.", "UppASD, classical Heisenberg Monte Carlo temperature scan with the model's ground state and spin waves (4 spins and 40 couplings per cell, supercells of some thousands of spins): 13 s on 16 vCPUs (Intel Xeon).", "Together these used 6.4 vCPU-hours."]}}